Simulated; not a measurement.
{"formula": "Ba2Ti7O16", "space_group": "R-3", "property": "elastic stiffness", "method": {"name": "r²SCAN, from the stresses under strains of about 1% with the atoms relaxed, at 0 K", "program": "dft", "known_error": "In our tests of r²SCAN on semiconductors and insulators without moments, the bulk modulus was typically 6% from the measured one (167 crystals), and the shear modulus 4%, mostly too high (57)."}, "notes": ["The constants are the independent ones, in Voigt's notation, with x along a and y in the plane of a and b.", "The first three moduli are a polycrystal's, as Hill's means of Reuss's and Voigt's bounds, and they give the sound speeds and the Debye temperature. The hydrostatic bulk modulus is a single crystal's, in the limit of zero pressure. The minimum conductivity is Cahill's estimate of what vibrations alone would carry in the same solid fully disordered, at high temperature, and isn't the crystal's.", "An elastically stable crystal can still have unstable vibrations.", "The remaining notes are on the crystal's structure and ground state.", "The gap in r²SCAN is typically 20 to 30% too narrow, by our tests."], "caution": "Some of these results are doubtful; see the notes after them.", "structure": {"cell": {"a": 6.168, "c": 25.366}, "sites": [["Ba", "6c", 0, 0, 0.3337], ["Ti", "3a", 0, 0, 0], ["Ti", "18f", 0.0021, 0.3681, 0.8818], ["O", "6c", 0, 0, 0.2301], ["O", "6c", 0, 0, 0.436], ["O", "18f", 0.0057, 0.2589, 0.9526], ["O", "18f", 0.0161, 0.2803, 0.138]], "relaxed_in": "r²SCAN", "starting_structure": "a guess, made by putting other elements into a known structure and scaling its cell"}, "values": {"bulk_modulus_GPa": 202, "shear_modulus_GPa": 62.9, "young_modulus_GPa": 171, "poisson_ratio": 0.36, "elastically_stable": true, "elastic_constants_GPa": {"C11": 261, "C12": 194, "C13": 131, "C33": 391, "C44": 109, "C14": 5.4, "C15": 28.6}, "density_g_per_cm3": 5.16, "hydrostatic_bulk_modulus_GPa": 202, "bulk_modulus_bounds_GPa": [202, 203], "shear_modulus_bounds_GPa": [45.2, 80.6], "universal_anisotropy_index": 3.9, "bulk_over_shear_modulus": 3.22, "young_moduli_along_x_y_z_GPa": [89.9, 89.9, 315], "linear_compressibilities_along_x_y_z_per_TPa": [1.81, 1.81, 1.35], "longitudinal_sound_speed_km_per_s": 7.45, "transverse_sound_speed_km_per_s": 3.49, "mean_sound_speed_km_per_s": 3.93, "debye_temperature_K": 524, "minimum_lattice_thermal_conductivity_W_per_m_K": 1.6}, "ground_state": {"method": "r²SCAN", "program": "dft", "energy_above_hull_meV_per_atom": 146, "magnetic_order": "none"}, "notes_on_the_results": {"notes": ["The crystal is so anisotropic that its polycrystal's shear modulus, and what follows from that, is only a rough guide."]}, "run_times": {"this_property": ["r²SCAN relaxation in a fixed cell for the elastic constants, 5 runs (25 atoms, 81 k-points): from 12 s (2 steps) to 37 s (5 steps) on 16 vCPUs (AMD EPYC), summing to 2.5 min."]}}